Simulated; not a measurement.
{"series": "OH replaced by X (6.9 per nm²), on a rearranged form of amorphous InGaZnO₄ with OH", "what_changes": "the halogen X", "about": "These values are gathered from the members' own records, and the series may have further members that aren't given here. A pair of members is compared in the methods that have both. The methods disagree on it if two put it in opposite orders, each by more than any stated margin, and it's otherwise too close to tell if one is within that margin. Signs are counted likewise. A percentage is null where the mean size is within the margin. Agreement between methods doesn't show that they're right.", "quantities": [{"quantity": "the mean energy of OH(surface) + HX(g) → X(surface) + H₂O(g), in eV", "methods_and_checks": ["r²SCAN+rVV10, on the lowest structures that a search on learned potentials and DFT's relaxations found. A mean or a change counts from the starting surface. RPBE, rev-vdW-DF2 and HSE06 are single points on the r²SCAN+rVV10 structures and lattice, and of those only rev-vdW-DF2 has dispersion. The cell keeps the untreated lattice, so a modified layer can be strained. Energies have no zero-point, thermal or spin–orbit terms, and none is a barrier. These values haven't been checked against measurements. The starting surface is a rearranged form, which a search with nothing added found below the surface as it was first made."], "members": [{"member": "F", "note": "Back bonds broken in the cell, besides those of the atoms that were exchanged: 0. Added atoms that lie beneath a neighbour: 1.", "r²SCAN+rVV10": -0.14, "RPBE": -0.23, "rev-vdW-DF2": -0.11, "HSE06": -0.17}, {"member": "Cl", "note": "Back bonds broken in the cell, besides those of the atoms that were exchanged: 1. Added atoms that lie beneath a neighbour: 0. Atoms other than H, N, O, S and halogens that lie over 1.2 Å from the starting places that they best match: 1 Zn (up to 1.3 Å). New bonds among the surface's own atoms: 2 Ga–O and 2 Zn–O. New bonds to the starting surface's terminal groups aren't counted, though those can take part.", "r²SCAN+rVV10": -0.4, "RPBE": -0.29, "rev-vdW-DF2": -0.37, "HSE06": -0.36}, {"member": "Br", "note": "Back bonds broken in the cell, besides those of the atoms that were exchanged: 5. Added atoms that lie beneath a neighbour: 0. Atoms other than H, N, O, S and halogens that lie over 1.2 Å from the starting places that they best match: 1 Ga (up to 1.4 Å) and 1 Zn (up to 1.4 Å). New bonds among the surface's own atoms: 4 Ga–O, 3 In–O and 1 Zn–O. These changes count from the rearranged start. Of the back bonds of the surface as it was first made it breaks fewer (2), so some may only undo that rearrangement. New bonds to the starting surface's terminal groups aren't counted, though those can take part.", "r²SCAN+rVV10": -0.55, "RPBE": -0.4, "rev-vdW-DF2": -0.51, "HSE06": -0.49}], "agreement": {"margin": 0.03, "all methods": {"on_each_member's_sign": {"agree": 3, "disagree": 0}, "on_each_pair's_order": {"agree": 3, "disagree": 0}}, "RPBE against r²SCAN+rVV10": {"on_each_member's_sign": {"agree": 3, "disagree": 0}, "on_each_pair's_order": {"agree": 3, "disagree": 0}, "mean_difference": 0.0567, "mean_absolute_difference_as_percent_of_the_mean_size": 32.1, "mean_absolute_difference_in_changes_between_members_as_percent_of_their_mean_size": 58.5}, "rev-vdW-DF2 against r²SCAN+rVV10": {"on_each_member's_sign": {"agree": 3, "disagree": 0}, "on_each_pair's_order": {"agree": 3, "disagree": 0}, "mean_difference": 0.0333, "mean_absolute_difference_as_percent_of_the_mean_size": 9.2, "mean_absolute_difference_in_changes_between_members_as_percent_of_their_mean_size": 2.4}, "HSE06 against r²SCAN+rVV10": {"on_each_member's_sign": {"agree": 3, "disagree": 0}, "on_each_pair's_order": {"agree": 3, "disagree": 0}, "mean_difference": 0.0233, "mean_absolute_difference_as_percent_of_the_mean_size": 11.9, "mean_absolute_difference_in_changes_between_members_as_percent_of_their_mean_size": 22.0}}}, {"quantity": "the rise of the vacuum level over the slab's inside, in eV", "methods_and_checks": ["r²SCAN+rVV10, on the lowest structures that a search on learned potentials and DFT's relaxations found. A mean or a change counts from the starting surface. RPBE, rev-vdW-DF2 and HSE06 are single points on the r²SCAN+rVV10 structures and lattice, and of those only rev-vdW-DF2 has dispersion. The cell keeps the untreated lattice, so a modified layer can be strained. Energies have no zero-point, thermal or spin–orbit terms, and none is a barrier. These values haven't been checked against measurements. The starting surface is a rearranged form, which a search with nothing added found below the surface as it was first made. A rebuilt layer's shift of levels depends on the structure that its search ended in, which all the methods share. In 76 such layers a second search moved it by a mean 22% (0.24 eV) in r²SCAN+rVV10, and by up to 2 eV, with a change of sign. It moved 78 plain overlayers' shifts by a mean 4%, and seven of those by 0.05 to 0.5 eV."], "members": [{"member": "F", "r²SCAN+rVV10": 1.74, "RPBE": 1.68, "rev-vdW-DF2": 1.71, "HSE06": 1.77}, {"member": "Cl", "r²SCAN+rVV10": 1.61, "RPBE": 1.57, "rev-vdW-DF2": 1.52, "HSE06": 1.64}, {"member": "Br", "r²SCAN+rVV10": 1.27, "RPBE": 1.23, "rev-vdW-DF2": 1.16, "HSE06": 1.27}], "agreement": {"margin": 0.03, "all methods": {"on_each_member's_sign": {"agree": 3, "disagree": 0}, "on_each_pair's_order": {"agree": 3, "disagree": 0}}, "RPBE against r²SCAN+rVV10": {"on_each_member's_sign": {"agree": 3, "disagree": 0}, "on_each_pair's_order": {"agree": 3, "disagree": 0}, "mean_difference": -0.0467, "mean_absolute_difference_as_percent_of_the_mean_size": 3.0, "mean_absolute_difference_in_changes_between_members_as_percent_of_their_mean_size": 4.3}, "rev-vdW-DF2 against r²SCAN+rVV10": {"on_each_member's_sign": {"agree": 3, "disagree": 0}, "on_each_pair's_order": {"agree": 3, "disagree": 0}, "mean_difference": -0.0767, "mean_absolute_difference_as_percent_of_the_mean_size": 5.0, "mean_absolute_difference_in_changes_between_members_as_percent_of_their_mean_size": 17.0}, "HSE06 against r²SCAN+rVV10": {"on_each_member's_sign": {"agree": 3, "disagree": 0}, "on_each_pair's_order": {"agree": 3, "disagree": 0}, "mean_difference": 0.02, "mean_absolute_difference_as_percent_of_the_mean_size": 1.3, "mean_absolute_difference_in_changes_between_members_as_percent_of_their_mean_size": 6.4}}}, {"quantity": "the energy to take off InX₃(g), in eV", "methods_and_checks": ["r²SCAN+rVV10. Each value is one local removal from the lowest structure that a search found, with ligands from within 5 Å. What stays behind was only relaxed, so a value is an upper bound, and can jump by several eV between members with the atom that was within reach and how well its hole heals. All the methods share those structures, so their agreement doesn't make such a jump a trend in etching. None has been checked against a measurement. RPBE, rev-vdW-DF2 and HSE06 are single points on the r²SCAN+rVV10 structures and lattice, and of those only rev-vdW-DF2 has dispersion. The cell keeps the untreated lattice, so a modified layer can be strained. Energies have no zero-point, thermal or spin–orbit terms, and none is a barrier."], "members": [{"member": "F", "note": "Bonds cut: 3 In–O, 2 Ga–F and 1 Zn–F. It had 3 of its 3 ligands already.", "r²SCAN+rVV10": 5.17, "RPBE": 3.06, "rev-vdW-DF2": 4.31, "HSE06": 4.21}, {"member": "Cl", "note": "Bonds cut: 3 In–O, 1 Zn–Cl and 2 Ga–Cl. It had 3 of its 3 ligands already.", "r²SCAN+rVV10": 3.88, "RPBE": 1.38, "rev-vdW-DF2": 3.19, "HSE06": 2.6}, {"member": "Br", "note": "Bonds cut: 3 In–O, 1 In–Br, 1 Zn–Br and 2 Ga–Br. It had 3 of its 3 ligands, but by the net change it left 1 of those behind, and took 1 from other atoms.", "r²SCAN+rVV10": 4.15, "RPBE": 1.64, "rev-vdW-DF2": 3.58, "HSE06": 2.73}], "agreement": {"margin": 0.03, "all methods": {"on_each_member's_sign": {"agree": 3, "disagree": 0}, "on_each_pair's_order": {"agree": 3, "disagree": 0}}, "RPBE against r²SCAN+rVV10": {"on_each_member's_sign": {"agree": 3, "disagree": 0}, "on_each_pair's_order": {"agree": 3, "disagree": 0}, "mean_difference": -2.37, "mean_absolute_difference_as_percent_of_the_mean_size": 53.9, "mean_absolute_difference_in_changes_between_members_as_percent_of_their_mean_size": 31.0}, "rev-vdW-DF2 against r²SCAN+rVV10": {"on_each_member's_sign": {"agree": 3, "disagree": 0}, "on_each_pair's_order": {"agree": 3, "disagree": 0}, "mean_difference": -0.707, "mean_absolute_difference_as_percent_of_the_mean_size": 16.1, "mean_absolute_difference_in_changes_between_members_as_percent_of_their_mean_size": 22.5}, "HSE06 against r²SCAN+rVV10": {"on_each_member's_sign": {"agree": 3, "disagree": 0}, "on_each_pair's_order": {"agree": 3, "disagree": 0}, "mean_difference": -1.22, "mean_absolute_difference_as_percent_of_the_mean_size": 27.7, "mean_absolute_difference_in_changes_between_members_as_percent_of_their_mean_size": 35.7}}}, {"quantity": "the energy to take off GaX₃(g), in eV", "methods_and_checks": ["r²SCAN+rVV10. Each value is one local removal from the lowest structure that a search found, with ligands from within 5 Å. What stays behind was only relaxed, so a value is an upper bound, and can jump by several eV between members with the atom that was within reach and how well its hole heals. All the methods share those structures, so their agreement doesn't make such a jump a trend in etching. None has been checked against a measurement. RPBE, rev-vdW-DF2 and HSE06 are single points on the r²SCAN+rVV10 structures and lattice, and of those only rev-vdW-DF2 has dispersion. The cell keeps the untreated lattice, so a modified layer can be strained. Energies have no zero-point, thermal or spin–orbit terms, and none is a barrier."], "members": [{"member": "F", "note": "Bonds cut: 3 Ga–O and 4 Zn–F. It had 1 of its 3 ligands, and took 2 from other atoms. With the rest in its lowest known form it would be 5.35 eV in r²SCAN+rVV10.", "r²SCAN+rVV10": 6.18, "RPBE": 4.35, "rev-vdW-DF2": 5.33, "HSE06": 5.58}, {"member": "Cl", "note": "Bonds cut: 3 Ga–O, 2 Ga–Cl, 1 Zn–Cl and 1 In–Cl. It had 2 of its 3 ligands, and took 1 from other atoms.", "r²SCAN+rVV10": 4.41, "RPBE": 1.75, "rev-vdW-DF2": 3.75, "HSE06": 2.98}, {"member": "Br", "note": "Bonds cut: 3 Ga–O, 1 Zn–Br and 2 Ga–Br. It had 1 of its 3 ligands, and took 2 from other atoms.", "r²SCAN+rVV10": 3.86, "RPBE": 0.55, "rev-vdW-DF2": 2.96, "HSE06": 2.25}], "agreement": {"margin": 0.03, "all methods": {"on_each_member's_sign": {"agree": 3, "disagree": 0}, "on_each_pair's_order": {"agree": 3, "disagree": 0}}, "RPBE against r²SCAN+rVV10": {"on_each_member's_sign": {"agree": 3, "disagree": 0}, "on_each_pair's_order": {"agree": 3, "disagree": 0}, "mean_difference": -2.6, "mean_absolute_difference_as_percent_of_the_mean_size": 54.0, "mean_absolute_difference_in_changes_between_members_as_percent_of_their_mean_size": 63.8}, "rev-vdW-DF2 against r²SCAN+rVV10": {"on_each_member's_sign": {"agree": 3, "disagree": 0}, "on_each_pair's_order": {"agree": 3, "disagree": 0}, "mean_difference": -0.803, "mean_absolute_difference_as_percent_of_the_mean_size": 16.7, "mean_absolute_difference_in_changes_between_members_as_percent_of_their_mean_size": 10.3}, "HSE06 against r²SCAN+rVV10": {"on_each_member's_sign": {"agree": 3, "disagree": 0}, "on_each_pair's_order": {"agree": 3, "disagree": 0}, "mean_difference": -1.21, "mean_absolute_difference_as_percent_of_the_mean_size": 25.2, "mean_absolute_difference_in_changes_between_members_as_percent_of_their_mean_size": 43.5}}}, {"quantity": "the energy to take off ZnX₂(g), in eV", "methods_and_checks": ["r²SCAN+rVV10. Each value is one local removal from the lowest structure that a search found, with ligands from within 5 Å. What stays behind was only relaxed, so a value is an upper bound, and can jump by several eV between members with the atom that was within reach and how well its hole heals. All the methods share those structures, so their agreement doesn't make such a jump a trend in etching. None has been checked against a measurement. RPBE, rev-vdW-DF2 and HSE06 are single points on the r²SCAN+rVV10 structures and lattice, and of those only rev-vdW-DF2 has dispersion. The cell keeps the untreated lattice, so a modified layer can be strained. Energies have no zero-point, thermal or spin–orbit terms, and none is a barrier."], "members": [{"member": "F", "note": "Bonds cut: 3 Zn–O, 1 Zn–F and 1 In–F. It had 2 of its 2 ligands already. With the rest in its lowest known form it would be 4.04 eV in r²SCAN+rVV10.", "r²SCAN+rVV10": 4.22, "RPBE": 2.33, "rev-vdW-DF2": 3.43, "HSE06": 3.37}, {"member": "Cl", "note": "Bonds cut: 3 Zn–O, 2 Zn–Cl and 1 In–Cl. It had 2 of its 2 ligands already. With the rest in its lowest known form it would be 2.65 eV in r²SCAN+rVV10.", "r²SCAN+rVV10": 3.52, "RPBE": 1.13, "rev-vdW-DF2": 2.79, "HSE06": 2.35}, {"member": "Br", "note": "Bonds cut: 2 Zn–O, 1 Ga–Br and 1 In–Br. It had 2 of its 2 ligands already.", "r²SCAN+rVV10": 2.74, "RPBE": 0.42, "rev-vdW-DF2": 2.15, "HSE06": 1.54}], "agreement": {"margin": 0.03, "all methods": {"on_each_member's_sign": {"agree": 3, "disagree": 0}, "on_each_pair's_order": {"agree": 3, "disagree": 0}}, "RPBE against r²SCAN+rVV10": {"on_each_member's_sign": {"agree": 3, "disagree": 0}, "on_each_pair's_order": {"agree": 3, "disagree": 0}, "mean_difference": -2.2, "mean_absolute_difference_as_percent_of_the_mean_size": 63.0, "mean_absolute_difference_in_changes_between_members_as_percent_of_their_mean_size": 33.8}, "rev-vdW-DF2 against r²SCAN+rVV10": {"on_each_member's_sign": {"agree": 3, "disagree": 0}, "on_each_pair's_order": {"agree": 3, "disagree": 0}, "mean_difference": -0.703, "mean_absolute_difference_as_percent_of_the_mean_size": 20.1, "mean_absolute_difference_in_changes_between_members_as_percent_of_their_mean_size": 13.5}, "HSE06 against r²SCAN+rVV10": {"on_each_member's_sign": {"agree": 3, "disagree": 0}, "on_each_pair's_order": {"agree": 3, "disagree": 0}, "mean_difference": -1.07, "mean_absolute_difference_as_percent_of_the_mean_size": 30.7, "mean_absolute_difference_in_changes_between_members_as_percent_of_their_mean_size": 23.6}}}]}